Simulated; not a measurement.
{"material": "I4/mmm Ba₂ZrS₄(001) on P-4m2 CdZnTe₂(100) [zincblende (110)]", "family": "junctions of semiconductors and insulators", "design": {"substrate": "CdZnTe2", "film": "Ba2ZrS4", "fit": 1}, "method": "One abrupt interface between two stoichiometric slabs in vacuum, at 0 K, with the film strained to the substrate. Indices are on the axes of each space group's standard setting. Each crystal was relaxed beforehand in r²SCAN+rVV10 in VASP. The learned potential PET-MAD ranked its faces and endings, and with D3 chose the arrangement, and but for magnetic metals and some other magnets set the film's thinning and inner displacements and each slab's far face, which DFT holds as they are. r²SCAN+rVV10 in our DFT code (PAW, 480 eV, dipole correction) relaxed up to 6 Å on each side of the interface, and the same atoms of each slab alone, for up to three pairs of endings. The values are those of the pair with the highest work of separation less the cost of its two cuts, which is the potential's less what the bare slabs gain in DFT. Band edges are those of the unstrained bulk crystals in HSE06, plus any spin–orbit shift from r²SCAN in VASP, lined up by the atoms' potentials in each slab's middle, and followed to the interface along any field there.", "check_against_measurements": {"summary": "The valence offsets were compared with published measurements on 103 pairs, whatever face was measured, and the conduction offsets on 40, many of them derived from measured gaps. They were 0.91 and 0.93 eV off (root mean square). Half of the valence offsets were within 0.38 eV, but 19 missed by over 1 eV, and the worst by 3.9 eV. Sorted afterwards, those with a face that is said to be made neutral by a partly filled plane, or with a warning of a field, did no better than predicting no change, and those with a gap of over 6 eV were about 1.2 eV off. The work and the dipole are unchecked. About a fifth of the library was added after this comparison: most of its magnets, ordered alloys and semimetals, every crystal of over 24 atoms, and those with Pr, Nd or a noble gas.", "properties": {"valence offset": {"bar": "missed, with a mean error in a change of 0.92 eV, against a bar of 0.35 and 1.76 for predicting no change", "least_change_taken_as_resolved": "0.95 eV"}, "conduction offset": {"bar": "missed, with a mean error in a change of 0.70 eV, against a bar of 0.35 and 1.42 for predicting no change", "least_change_taken_as_resolved": "0.95 eV"}}}, "known_limit": "Our DFT code often warns that a k-mesh, which is shifted off Γ, lacks the crystal's symmetry. For 107 bulk crystals with that warning, the HSE06 gaps were within 0.1 eV of VASP's. Its effect on the slabs is untested.", "warnings": ["Under this face, CdZnTe₂'s ordered cell has planes with unlike shares of Cd and Zn, where a random alloy's are alike. So its bare levels and the values belong to this ordering and ending, and needn't be the alloy's.", "CdZnTe₂ is a small ordered cell, which stands for a crystal whose mixed atoms are usually disordered. Its gap and band edges may differ from a random one's by a few tenths of an eV.", "Nothing tests how far the two crystals would react in time, or whether this interface could be grown. Other faces, endings or oxygen contents can give very different values."], "substrate": {"formula": "CdZnTe2", "space_group": "P-4m2", "lattice_lengths_A": [4.431, 4.431, 6.381], "face": "(100)", "cells_in_the_ending": 1, "outer_planes_before_relaxing": "CdTe, ZnTe at 2.2 Å", "on_the_relaxed_bare_face": "each element's outermost atom lies at a depth of 0.0 Å for Te, 0.7 Å for Cd and 2.3 Å for Zn", "hse06_gap_eV": 1.53, "r2scan_rvv10_gap_without_spin_orbit_coupling_eV": 1.36, "spin_orbit_coupling_included": true, "bare_ionisation_energy_eV": 5.32, "bare_electron_affinity_eV": 3.79}, "film": {"formula": "Ba2ZrS4", "space_group": "I4/mmm", "lattice_lengths_A": [4.958, 4.958, 15.764], "face": "(001)", "cells_in_the_ending": 1, "outer_planes_before_relaxing": "S, Ba at 0.3 Å, ZrS₂ at 2.6 Å", "on_the_relaxed_bare_face": "each element's outermost atom lies at a depth of 0.0 Å for S, 0.4 Å for Ba and 2.6 Å for Zr", "note": "The lattice lengths are the unstrained crystal's, and the bare levels the strained film's.", "hse06_gap_eV": 1.36, "r2scan_rvv10_gap_without_spin_orbit_coupling_eV": 0.9, "spin_orbit_coupling_included": true, "bare_ionisation_energy_eV": 4.8, "bare_electron_affinity_eV": 3.44}, "fit": "6 cells of Ba₂ZrS₄(001) on 5 of CdZnTe₂(100), with [2-10] along [02-1], in 141.3 Å² and 226 atoms; the film is strained by −0.1% and −4.1% in the plane and +1.3% along its normal", "values": {"valence_offset_eV": -1.05, "conduction_offset_eV": -1.22, "work_of_separation_J_per_m2": 0.35, "shortest_distance_across_A": 2.56, "interface_dipole_eV": -1.57, "alignment": "staggered (type II), with the lower conduction edge in Ba₂ZrS₄ and the higher valence edge in CdZnTe₂"}, "standard_errors": {}, "definitions": {"valence_offset_eV": "The film's valence edge less the substrate's.", "conduction_offset_eV": "The film's conduction edge less the substrate's.", "work_of_separation_J_per_m2": "The energy to part the interface into two relaxed slabs, with the film still strained.", "shortest_distance_across_A": "The shortest distance between an atom of the substrate and one of the film.", "interface_dipole_eV": "How far joining raises the film's levels against the substrate's, from where a common vacuum level puts them."}, "search": ["the learned potential PET-MAD, with D3's dispersion, relaxed 32 placings of 2 pairs of endings, and has a work of separation of 0.37 J/m² for this one", "CdZnTe₂ ends, before relaxing and in one cell of its face, in CdTe, ZnTe at 2.2 Å", "Ba₂ZrS₄ ends, before relaxing and in one cell of its face, in S, Ba at 0.3 Å, ZrS₂ at 2.6 Å", "CdZnTe₂'s indices are on its ordered cell's axes, and its (100) is the (110) face of its parent zincblende"], "other_endings": ["in the same DFT with CdZnTe₂ ending in ZnTe, CdTe at 2.2 Å, which ranks 0.05 J/m² behind: valence offset −0.78 eV, conduction offset −0.95 eV, dipole −1.40 eV and work of separation 0.30 J/m², with a bare ionisation energy of 5.42 eV for CdZnTe₂ and S–Zn nearest across (its joined cell's furthest atom, of Zn, moved 0.91 Å; less sure, for the start of a reaction or of mixing)"], "bonding": "shortest distance across 2.56 Å (S–Cd, the film's atom first); contacts within 1.17 times their covalent radii and 0.7 Å of both atoms' shortest: S–Cd 2.8 per nm² at 2.56–2.88 Å, Ba–Te 4.2 per nm² at 3.33–3.81 Å, Ba–Cd 0.7 per nm² at 3.90 Å", "structure": {"cell_A": [[-8.861, 6.381, 0.0], [-4.431, -12.761, 0.0], [0.0, 0.0, 57.6]], "symbols": "Zn Te Cd Te Zn Te Cd Te Zn Te Cd Te Zn Te Cd Te Zn Te Cd Te Zn Te Cd Te Zn Te Cd Te Zn Te Cd Te Zn Te Cd Te Zn Te Cd Te Zn Te Cd Te Zn Te Cd Te Zn Te Cd Te Zn Te Cd Te Zn Te Cd Te Zn Te Cd Te Zn Te Cd Te Zn Te Cd Te Zn Te Cd Te Zn Te Cd Te Zn Te Cd Te Zn Te Cd Te Zn Te Cd Te Zn Te Cd Te Zn Te Cd Te S Ba Zr S S Ba S S Ba Zr S S Ba S S Ba Zr S S Ba S S Ba Zr S S Ba S S Ba Zr S S Ba S S Ba Zr S S Ba S S Ba Zr S S Ba S S Ba Zr S S Ba S S Ba Zr S S Ba S S Ba Zr S S Ba S S Ba Zr S S Ba S S Ba Zr S S Ba S S Ba Zr S S Ba S S Ba Zr S S Ba S S Ba Zr S S Ba S S Ba Zr S S Ba S S Ba Zr S S Ba S S Ba Zr S S Ba S", "substrate_atoms": 100, "positions_from_the_learned_potential_A": [[-6.65, -3.6, 7.6], [-8.86, -4.74, 6.81], [-8.86, -6.29, 9.15], [-6.65, -1.66, 9.32], [-6.65, -3.19, 11.48], [-8.86, -4.65, 11.48], [-8.86, -6.38, 13.69], [-6.65, -1.73, 13.69], [-6.65, -3.19, 15.91], [-8.86, -4.65, 15.91], [-8.86, -6.38, 18.12], [-6.65, -1.73, 18.12], [-6.65, -3.19, 20.34], [-8.86, -4.65, 20.34], [-8.87, -6.43, 22.55], [-6.68, -1.61, 22.43], [-6.7, -3.14, 24.55], [-8.87, -4.61, 24.7], [-8.63, -6.0, 27.1], [-6.64, -1.78, 26.74], [-6.65, 2.78, 7.6], [-8.86, 1.64, 6.81], [-8.86, 0.09, 9.15], [-6.65, 4.72, 9.32], [-6.65, 3.19, 11.48], [-8.86, 1.73, 11.48], [-8.86, 0.0, 13.69], [-6.65, 4.65, 13.69], [-6.65, 3.19, 15.91], [-8.86, 1.73, 15.91], [-8.86, 0.0, 18.12], [-6.65, 4.65, 18.12], [-6.65, 3.19, 20.34], [-8.86, 1.73, 20.34], [-8.88, 0.18, 22.72], [-6.66, 4.62, 22.54], [-6.54, 3.22, 24.79], [-8.85, 1.76, 25.11], [-9.04, -0.44, 27.07], [-10.73, -8.08, 26.93], [-2.22, -3.6, 7.6], [-4.43, -4.74, 6.81], [-4.43, -6.29, 9.15], [-2.22, -1.66, 9.32], [-2.22, -3.19, 11.48], [-4.43, -4.65, 11.48], [-4.43, -6.38, 13.69], [-2.22, -1.73, 13.69], [-2.22, -3.19, 15.91], [-4.43, -4.65, 15.91], [-4.43, -6.38, 18.12], [-2.22, -1.73, 18.12], [-2.22, -3.19, 20.34], [-4.43, -4.65, 20.34], [-4.42, -6.38, 22.52], [-2.18, -1.73, 22.53], [-2.11, -3.04, 24.83], [-4.38, -4.48, 24.64], [-4.47, -6.78, 26.07], [-2.23, -1.54, 26.97], [-6.65, -9.98, 7.6], [-4.43, 1.64, 6.81], [-4.43, 0.09, 9.15], [-6.65, -8.04, 9.32], [-6.65, -9.57, 11.48], [-4.43, 1.73, 11.48], [-4.43, 0.0, 13.69], [-6.65, -8.11, 13.69], [-6.65, -9.57, 15.91], [-4.43, 1.73, 15.91], [-4.43, 0.0, 18.12], [-6.65, -8.11, 18.12], [-6.65, -9.57, 20.34], [-4.43, 1.73, 20.34], [-4.39, 0.01, 22.58], [-6.62, -8.12, 22.54], [-6.68, -9.6, 24.76], [-4.41, 1.67, 24.83], [-4.64, 0.13, 27.18], [-6.73, -8.05, 26.86], [-11.08, -3.6, 7.6], [-4.43, -11.12, 6.81], [-4.43, -12.67, 9.15], [-11.08, -1.66, 9.32], [-11.08, -3.19, 11.48], [-4.43, -11.03, 11.48], [0.0, 0.0, 13.69], [-11.08, -1.73, 13.69], [-11.08, -3.19, 15.91], [-4.43, -11.03, 15.91], [0.0, 0.0, 18.12], [-11.08, -1.73, 18.12], [-11.08, -3.19, 20.34], [-4.43, -11.03, 20.34], [-13.28, -6.36, 22.58], [-11.04, -1.67, 22.51], [-11.14, -3.25, 24.6], [-4.46, -11.09, 24.83], [-8.63, 6.1, 26.91], [-11.29, -2.03, 26.89], [-5.6, 1.24, 50.79], [-2.27, 0.17, 50.38], [-5.59, 1.24, 48.22], [-3.38, 2.3, 48.19], [-4.5, -0.9, 48.18], [-2.28, 0.18, 45.9], [-7.81, 5.49, 45.59], [-2.28, 0.18, 42.81], [-7.81, 5.49, 42.5], [-2.27, 0.18, 40.21], [-4.49, -0.89, 40.21], [-3.39, 2.3, 40.21], [-5.6, 1.24, 37.92], [-2.28, 0.17, 37.6], [-5.6, 1.24, 34.83], [-2.28, 0.18, 34.51], [-7.84, 5.47, 32.22], [-1.19, -2.0, 32.21], [-4.47, -11.53, 32.49], [-2.28, 0.23, 30.14], [-12.56, -6.89, 29.67], [-7.82, -5.15, 50.79], [-4.49, -6.21, 50.38], [-7.81, -5.14, 48.22], [-5.6, -4.08, 48.19], [-6.72, -7.28, 48.18], [-4.49, -6.2, 45.9], [-10.03, -0.89, 45.59], [-4.49, -6.2, 42.81], [-10.03, -0.89, 42.5], [-4.49, -6.2, 40.21], [-6.7, -7.27, 40.21], [-5.6, -4.08, 40.21], [-7.81, -5.14, 37.92], [-4.49, -6.21, 37.6], [-7.82, -5.14, 34.83], [-4.49, -6.2, 34.51], [-9.96, -0.81, 32.23], [-3.32, -8.31, 32.1], [-2.33, -5.16, 32.37], [-4.45, -6.24, 29.94], [-9.78, -0.37, 29.64], [-10.03, -0.89, 50.79], [-6.7, -1.96, 50.38], [-10.02, -0.89, 48.22], [-7.81, 0.17, 48.19], [-8.93, -3.02, 48.18], [-6.71, -1.95, 45.9], [-3.38, -3.02, 45.59], [-6.71, -1.95, 42.81], [-3.38, -3.01, 42.5], [-6.71, -1.95, 40.21], [-8.92, -3.01, 40.21], [-7.82, 0.18, 40.21], [-10.03, -0.89, 37.92], [-6.71, -1.95, 37.6], [-10.03, -0.89, 34.83], [-6.71, -1.95, 34.51], [-3.44, -3.04, 32.22], [-5.71, -4.04, 32.27], [-4.44, -0.84, 32.26], [-6.68, -1.96, 30.07], [-3.59, -3.24, 29.73], [-3.38, -3.02, 50.79], [-8.92, 2.3, 50.38], [-3.38, -3.01, 48.22], [-1.17, -1.96, 48.19], [-2.29, -5.15, 48.18], [-8.92, 2.3, 45.9], [-5.6, 1.24, 45.59], [-8.92, 2.3, 42.81], [-5.6, 1.24, 42.5], [-8.92, 2.31, 40.21], [-2.27, -5.14, 40.21], [-1.17, -1.95, 40.21], [-3.38, -3.01, 37.92], [-8.92, 2.3, 37.6], [-3.39, -3.01, 34.83], [-8.92, 2.3, 34.51], [-5.58, 1.28, 32.29], [-7.7, 0.09, 32.35], [-6.87, 3.26, 31.71], [-9.24, 2.75, 29.55], [-5.29, 1.12, 29.45], [-7.82, 5.49, 50.79], [-8.92, -8.34, 50.38], [-7.81, 5.49, 48.22], [-10.03, -6.21, 48.19], [-6.72, 3.36, 48.18], [-8.92, -8.33, 45.9], [-5.6, -9.4, 45.59], [-8.92, -8.33, 42.81], [-5.6, -9.39, 42.5], [-8.92, -8.33, 40.21], [-6.7, 3.37, 40.21], [-10.03, -6.2, 40.21], [-7.81, 5.49, 37.92], [-8.92, -8.33, 37.6], [-7.82, 5.49, 34.83], [-8.92, -8.33, 34.51], [-5.53, -9.39, 32.21], [-3.42, 2.43, 32.31], [-6.61, -7.21, 32.05], [-8.73, -8.49, 29.86], [-5.51, -9.66, 29.74], [-5.6, -9.4, 50.79], [-11.14, -4.08, 50.38], [-5.59, -9.4, 48.22], [-3.38, -8.34, 48.19], [-4.5, -11.53, 48.18], [-11.14, -4.08, 45.9], [-7.81, -5.14, 45.59], [-11.14, -4.08, 42.81], [-7.81, -5.14, 42.5], [-11.14, -4.08, 40.21], [-4.49, -11.52, 40.21], [-3.39, -8.33, 40.21], [-5.6, -9.4, 37.92], [-11.14, -4.08, 37.6], [-5.6, -9.39, 34.83], [-11.14, -4.08, 34.51], [-7.87, -5.17, 32.29], [-9.99, -6.4, 32.17], [-9.05, -3.07, 32.05], [-11.21, -4.1, 29.94], [-8.01, -5.13, 29.43]], "relaxed_positions_A": [[-6.65, -3.6, 7.6], [-8.86, -4.74, 6.81], [-8.86, -6.29, 9.15], [-6.65, -1.66, 9.32], [-6.65, -3.19, 11.48], [-8.86, -4.65, 11.48], [-8.86, -6.38, 13.69], [-6.65, -1.73, 13.69], [-6.65, -3.19, 15.91], [-8.86, -4.65, 15.91], [-8.86, -6.38, 18.12], [-6.65, -1.73, 18.12], [-6.65, -3.19, 20.34], [-8.86, -4.65, 20.34], [-8.87, -6.43, 22.55], [-6.68, -1.61, 22.44], [-6.72, -3.15, 24.53], [-8.9, -4.61, 24.7], [-8.65, -6.01, 27.1], [-6.64, -1.82, 26.75], [-6.65, 2.78, 7.6], [-8.86, 1.64, 6.81], [-8.86, 0.09, 9.15], [-6.65, 4.72, 9.32], [-6.65, 3.19, 11.48], [-8.86, 1.73, 11.48], [-8.86, 0.0, 13.69], [-6.65, 4.65, 13.69], [-6.65, 3.19, 15.91], [-8.86, 1.73, 15.91], [-8.86, 0.0, 18.12], [-6.65, 4.65, 18.12], [-6.65, 3.19, 20.34], [-8.86, 1.73, 20.34], [-8.88, 0.18, 22.72], [-6.67, 4.63, 22.54], [-6.53, 3.23, 24.78], [-8.84, 1.75, 25.1], [-9.02, -0.44, 27.04], [-10.76, -8.1, 26.94], [-2.22, -3.6, 7.6], [-4.43, -4.74, 6.81], [-4.43, -6.29, 9.15], [-2.22, -1.66, 9.32], [-2.22, -3.19, 11.48], [-4.43, -4.65, 11.48], [-4.43, -6.38, 13.69], [-2.22, -1.73, 13.69], [-2.22, -3.19, 15.91], [-4.43, -4.65, 15.91], [-4.43, -6.38, 18.12], [-2.22, -1.73, 18.12], [-2.22, -3.19, 20.34], [-4.43, -4.65, 20.34], [-4.42, -6.35, 22.54], [-2.19, -1.73, 22.53], [-2.1, -3.04, 24.82], [-4.38, -4.48, 24.68], [-4.46, -6.8, 26.07], [-2.24, -1.54, 26.98], [-6.65, -9.98, 7.6], [-4.43, 1.64, 6.81], [-4.43, 0.09, 9.15], [-6.65, -8.04, 9.32], [-6.65, -9.57, 11.48], [-4.43, 1.73, 11.48], [-4.43, 0.0, 13.69], [-6.65, -8.11, 13.69], [-6.65, -9.57, 15.91], [-4.43, 1.73, 15.91], [-4.43, 0.0, 18.12], [-6.65, -8.11, 18.12], [-6.65, -9.57, 20.34], [-4.43, 1.73, 20.34], [-4.39, 0.0, 22.58], [-6.63, -8.11, 22.53], [-6.7, -9.57, 24.75], [-4.42, 1.67, 24.83], [-4.67, 0.12, 27.18], [-6.74, -8.04, 26.87], [-11.08, -3.6, 7.6], [-4.43, -11.12, 6.81], [-4.43, -12.67, 9.15], [-11.08, -1.66, 9.32], [-11.08, -3.19, 11.48], [-4.43, -11.03, 11.48], [0.0, 0.0, 13.69], [-11.08, -1.73, 13.69], [-11.08, -3.19, 15.91], [-4.43, -11.03, 15.91], [0.0, 0.0, 18.12], [-11.08, -1.73, 18.12], [-11.08, -3.19, 20.34], [-4.43, -11.03, 20.34], [-13.29, -6.36, 22.58], [-11.04, -1.65, 22.5], [-11.16, -3.22, 24.6], [-4.47, -11.07, 24.83], [-8.65, 6.11, 26.88], [-11.28, -2.03, 26.92], [-5.6, 1.24, 50.83], [-2.27, 0.17, 50.42], [-5.59, 1.24, 48.27], [-3.38, 2.3, 48.23], [-4.5, -0.9, 48.22], [-2.27, 0.18, 45.95], [-7.81, 5.49, 45.63], [-2.28, 0.18, 42.85], [-7.81, 5.5, 42.54], [-2.27, 0.18, 40.25], [-4.49, -0.89, 40.25], [-3.39, 2.3, 40.25], [-5.6, 1.24, 37.96], [-2.27, 0.18, 37.64], [-5.6, 1.24, 34.87], [-2.27, 0.18, 34.55], [-7.84, 5.47, 32.23], [-1.19, -2.0, 32.23], [-4.46, -11.53, 32.52], [-2.29, 0.23, 30.13], [-12.55, -6.87, 29.7], [-7.81, -5.14, 50.83], [-4.49, -6.21, 50.42], [-7.8, -5.14, 48.27], [-5.59, -4.08, 48.23], [-6.72, -7.28, 48.22], [-4.49, -6.2, 45.95], [-10.03, -0.89, 45.63], [-4.49, -6.2, 42.85], [-10.03, -0.88, 42.54], [-4.49, -6.2, 40.25], [-6.7, -7.27, 40.25], [-5.6, -4.08, 40.25], [-7.81, -5.14, 37.96], [-4.49, -6.2, 37.64], [-7.81, -5.14, 34.87], [-4.49, -6.2, 34.55], [-9.96, -0.8, 32.22], [-3.32, -8.31, 32.13], [-2.35, -5.17, 32.4], [-4.49, -6.25, 29.94], [-9.74, -0.37, 29.67], [-10.03, -0.89, 50.83], [-6.7, -1.95, 50.42], [-10.02, -0.89, 48.27], [-7.81, 0.17, 48.23], [-8.93, -3.02, 48.22], [-6.7, -1.95, 45.95], [-3.38, -3.01, 45.63], [-6.71, -1.95, 42.85], [-3.38, -3.01, 42.54], [-6.7, -1.95, 40.25], [-8.92, -3.01, 40.25], [-7.82, 0.18, 40.25], [-10.03, -0.89, 37.96], [-6.7, -1.95, 37.64], [-10.03, -0.88, 34.87], [-6.7, -1.95, 34.55], [-3.43, -3.04, 32.22], [-5.71, -4.03, 32.28], [-4.43, -0.83, 32.27], [-6.68, -1.94, 30.08], [-3.57, -3.24, 29.75], [-3.38, -3.02, 50.83], [-8.92, 2.3, 50.42], [-3.37, -3.01, 48.27], [-1.16, -1.95, 48.23], [-2.28, -5.15, 48.22], [-8.92, 2.3, 45.95], [-5.6, 1.24, 45.63], [-8.92, 2.31, 42.85], [-5.6, 1.24, 42.54], [-8.92, 2.31, 40.25], [-2.27, -5.14, 40.25], [-1.17, -1.95, 40.25], [-3.38, -3.01, 37.96], [-8.92, 2.3, 37.64], [-3.38, -3.01, 34.87], [-8.92, 2.31, 34.55], [-5.58, 1.28, 32.34], [-7.69, 0.07, 32.39], [-6.86, 3.26, 31.74], [-9.19, 2.77, 29.54], [-5.31, 1.11, 29.45], [-7.81, 5.49, 50.83], [-8.92, -8.33, 50.42], [-7.8, 5.5, 48.27], [-10.02, -6.21, 48.23], [-6.72, 3.36, 48.22], [-8.92, -8.33, 45.95], [-5.6, -9.39, 45.63], [-8.92, -8.33, 42.85], [-5.6, -9.39, 42.54], [-8.92, -8.33, 40.25], [-6.7, 3.37, 40.25], [-10.03, -6.2, 40.25], [-7.81, 5.5, 37.96], [-8.92, -8.33, 37.64], [-7.81, 5.5, 34.87], [-8.92, -8.33, 34.55], [-5.52, -9.39, 32.23], [-3.41, 2.42, 32.33], [-6.61, -7.21, 32.13], [-8.74, -8.47, 29.89], [-5.51, -9.64, 29.77], [-5.6, -9.4, 50.83], [-11.13, -4.08, 50.42], [-5.59, -9.39, 48.27], [-3.38, -8.33, 48.23], [-4.5, -11.53, 48.22], [-11.13, -4.08, 45.95], [-7.81, -5.14, 45.63], [-11.14, -4.07, 42.85], [-7.81, -5.14, 42.54], [-11.13, -4.07, 40.25], [-4.49, -11.52, 40.25], [-3.39, -8.33, 40.25], [-5.6, -9.39, 37.96], [-11.13, -4.08, 37.64], [-5.6, -9.39, 34.87], [-11.13, -4.07, 34.55], [-7.87, -5.16, 32.33], [-9.98, -6.4, 32.22], [-9.06, -3.07, 32.1], [-11.19, -4.1, 29.95], [-8.02, -5.16, 29.46]], "largest_force_eV_per_A": 0.06}, "run_times": ["structure search with the learned potential PET-MAD and D3 (226 atoms): 523 s on 16 vCPUs (AMD EPYC).", "r²SCAN+rVV10 potentials and edges of a bulk crystal in our DFT code, 2 runs (4 to 7 atoms): 5 to 7 s each on 16 vCPUs (AMD EPYC).", "HSE06 band edges of a bulk crystal in our DFT code, 2 runs (4 to 7 atoms): 8 to 10 s each on 16 vCPUs (AMD EPYC).", "r²SCAN+rVV10 relaxation of a slab in our DFT code, 5 runs (100 to 226 atoms): 98 to 1,499 s each on 16 vCPUs (AMD EPYC, Intel Xeon).", "r²SCAN+rVV10 single point of a slab in our DFT code, 5 runs (100 to 226 atoms): 38 to 521 s each on 16 vCPUs (AMD EPYC, Intel Xeon)."]}